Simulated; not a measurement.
{"series": "Guests on P's site in Ga3AlP4 (P-43m)", "what_changes": "the guest", "about": "These values are gathered from the members' own records, and the series may have further members that aren't given here. A pair of members is compared in the methods that have both. The methods disagree on it if two put it in opposite orders, each by more than any stated margin, and it's otherwise too close to tell if one is within that margin. Signs are counted likewise. A percentage is null where the mean size is within the margin. Agreement between methods doesn't show that they're right.", "quantities": [{"quantity": "the donor level, at which it stops being positive, in eV below the conduction-band bottom", "methods_and_checks": ["Each member is one guest atom in a supercell at one k-point, corrected for the cell's size, and usually by a larger cell in r²SCAN, which in narrow gaps has four. With VASP its structures were searched for in PBEsol and relaxed in r²SCAN, with rVV10 where that is named. The hybrids HSE06 and DD-RSH-CAM, in our DFT code, start mainly from those and from each other's, and r²SCAN's levels are set against HSE06's band edges, so the three aren't independent. Spin–orbit coupling is left out. Where an element has several sites, members may be on different ones. A value that isn't settled is left out, and the members' own records have further doubts. On 104 measured levels r²SCAN was 14% of the gap off on average, which passed our mark. It missed on 3d metals on a site and in Ge. On 105 measured levels HSE06 was 13% of the gap off on average, which passed our mark. It missed on 3d metals on a site, on interstitials and in Ge. On 98 measured levels DD-RSH-CAM was 16% of the gap off on average, which passed our mark. It missed on 3d metals on a site, on interstitials, in Ge, on single acceptors, on interstitial hydrogen and on 3d metals. The tests of the method as it's run here weren't blind: the calculation, and our rules for which values count, were refined after results on those cases had been seen, though nothing was fitted to them. In earlier blind tests against measurement, all three passed our mark on hydrogen and missed it on single donors, and r²SCAN passed it on 3d metals and missed it on single acceptors. A level in the gap is never negative, so the tally of signs says nothing here."], "members": [{"member": "H", "note": "It is (+2/0) in each method.", "r²SCAN": 1.41, "HSE06": 1.38, "DD-RSH-CAM": 1.48}, {"member": "B", "note": "None was found in HSE06 and DD-RSH-CAM. None is counted, though there may be one, in r²SCAN. It has no larger supercell."}, {"member": "C", "note": "None was found in each method."}, {"member": "N", "note": "None was found in each method."}, {"member": "O", "note": "It isn't settled in r²SCAN.", "HSE06": 0.81, "DD-RSH-CAM": 0.86}, {"member": "F", "note": "It is (+2/0) in each method.", "r²SCAN": 1.34, "HSE06": 1.29, "DD-RSH-CAM": 1.39}, {"member": "Si", "note": "None was found in each method. It has no larger supercell."}, {"member": "S", "note": "A hydrogen-like model gives it in each method.", "r²SCAN": 0.04, "HSE06": 0.04, "DD-RSH-CAM": 0.04}, {"member": "Cl", "note": "A spread carrier makes it less sure in HSE06. It isn't settled in r²SCAN and DD-RSH-CAM.", "HSE06": 0.63}, {"member": "Ge", "r²SCAN": 2.08, "HSE06": 2.12, "DD-RSH-CAM": 2.1}, {"member": "As", "note": "None was found in each method."}, {"member": "Se", "note": "A hydrogen-like model gives it in r²SCAN and DD-RSH-CAM. A spread carrier makes it less sure in HSE06.", "r²SCAN": 0.04, "HSE06": 0.14, "DD-RSH-CAM": 0.04}, {"member": "Br", "note": "A spread carrier makes it less sure in HSE06. It isn't settled in DD-RSH-CAM.", "r²SCAN": 0.28, "HSE06": 0.37}, {"member": "Sn", "r²SCAN": 1.85, "HSE06": 1.9, "DD-RSH-CAM": 1.87}, {"member": "Sb", "note": "None was found in each method."}, {"member": "Te", "note": "A hydrogen-like model gives it in each method.", "r²SCAN": 0.04, "HSE06": 0.04, "DD-RSH-CAM": 0.04}, {"member": "I", "note": "It is (+2/0) in r²SCAN. A spread carrier makes it less sure in HSE06. It isn't settled in DD-RSH-CAM.", "r²SCAN": 0.54, "HSE06": 0.46}, {"member": "Bi", "note": "None was found in each method."}], "agreement": {"margin": 0.05, "all methods": {"on_each_member's_sign": {"agree": 7, "disagree": 0, "too_close_to_tell": 3}, "on_each_pair's_order": {"agree": 40, "disagree": 0, "too_close_to_tell": 3}}, "r²SCAN against HSE06": {"on_each_member's_sign": {"agree": 6, "disagree": 0, "too_close_to_tell": 3}, "on_each_pair's_order": {"agree": 33, "disagree": 0, "too_close_to_tell": 3}, "mean_difference": -0.0133, "mean_absolute_difference_as_percent_of_the_mean_size": 5.7, "mean_absolute_difference_in_changes_between_members_as_percent_of_their_mean_size": 7.7}, "DD-RSH-CAM against HSE06": {"on_each_member's_sign": {"agree": 5, "disagree": 0, "too_close_to_tell": 3}, "on_each_pair's_order": {"agree": 25, "disagree": 0, "too_close_to_tell": 3}, "mean_difference": 0.0125, "mean_absolute_difference_as_percent_of_the_mean_size": 5.2, "mean_absolute_difference_in_changes_between_members_as_percent_of_their_mean_size": 8.1}}}, {"quantity": "the acceptor level, at which it turns negative, in eV above the valence-band top", "methods_and_checks": ["Each member is one guest atom in a supercell at one k-point, corrected for the cell's size, and usually by a larger cell in r²SCAN, which in narrow gaps has four. With VASP its structures were searched for in PBEsol and relaxed in r²SCAN, with rVV10 where that is named. The hybrids HSE06 and DD-RSH-CAM, in our DFT code, start mainly from those and from each other's, and r²SCAN's levels are set against HSE06's band edges, so the three aren't independent. Spin–orbit coupling is left out. Where an element has several sites, members may be on different ones. A value that isn't settled is left out, and the members' own records have further doubts. On 104 measured levels r²SCAN was 14% of the gap off on average, which passed our mark. It missed on 3d metals on a site and in Ge. On 105 measured levels HSE06 was 13% of the gap off on average, which passed our mark. It missed on 3d metals on a site, on interstitials and in Ge. On 98 measured levels DD-RSH-CAM was 16% of the gap off on average, which passed our mark. It missed on 3d metals on a site, on interstitials, in Ge, on single acceptors, on interstitial hydrogen and on 3d metals. The tests of the method as it's run here weren't blind: the calculation, and our rules for which values count, were refined after results on those cases had been seen, though nothing was fitted to them. In earlier blind tests against measurement, all three passed our mark on hydrogen and missed it on single donors, and r²SCAN passed it on 3d metals and missed it on single acceptors. A level in the gap is never negative, so the tally of signs says nothing here."], "members": [{"member": "H", "r²SCAN": 1.65, "HSE06": 1.73, "DD-RSH-CAM": 1.86}, {"member": "B", "note": "It isn't settled in r²SCAN. It has no larger supercell.", "HSE06": 0.19, "DD-RSH-CAM": 0.32}, {"member": "C", "note": "A hydrogen-like model gives it in each method.", "r²SCAN": 0.08, "HSE06": 0.08, "DD-RSH-CAM": 0.08}, {"member": "N", "note": "None was found in each method."}, {"member": "O", "note": "It isn't settled in r²SCAN.", "HSE06": 1.5, "DD-RSH-CAM": 1.54}, {"member": "F", "note": "It is (0/−2) in each method.", "r²SCAN": 2.1, "HSE06": 2.13, "DD-RSH-CAM": 2.2}, {"member": "Si", "note": "It has no larger supercell.", "r²SCAN": 0.32, "HSE06": 0.26, "DD-RSH-CAM": 0.34}, {"member": "S", "note": "None is counted, though there may be one, in each method."}, {"member": "Cl", "note": "None was found in HSE06. It isn't settled in r²SCAN and DD-RSH-CAM."}, {"member": "Ge", "r²SCAN": 0.54, "HSE06": 0.48, "DD-RSH-CAM": 0.57}, {"member": "As", "note": "None was found in each method."}, {"member": "Se", "note": "None is counted, though there may be one, in each method."}, {"member": "Br", "note": "None is counted, though there may be one, in r²SCAN and HSE06. It isn't settled in DD-RSH-CAM."}, {"member": "Sn", "r²SCAN": 0.79, "HSE06": 0.73, "DD-RSH-CAM": 0.82}, {"member": "Sb", "note": "None was found in each method."}, {"member": "Te", "note": "None was found in each method."}, {"member": "I", "note": "None is counted, though there may be one, in r²SCAN and HSE06. It isn't settled in DD-RSH-CAM."}, {"member": "Bi", "note": "None was found in each method."}], "agreement": {"margin": 0.05, "all methods": {"on_each_member's_sign": {"agree": 8, "disagree": 0}, "on_each_pair's_order": {"agree": 27, "disagree": 0, "too_close_to_tell": 1}}, "DD-RSH-CAM against HSE06": {"on_each_member's_sign": {"agree": 8, "disagree": 0}, "on_each_pair's_order": {"agree": 27, "disagree": 0, "too_close_to_tell": 1}, "mean_difference": 0.0788, "mean_absolute_difference_as_percent_of_the_mean_size": 8.9, "mean_absolute_difference_in_changes_between_members_as_percent_of_their_mean_size": 5.5}, "r²SCAN against HSE06": {"on_each_member's_sign": {"agree": 6, "disagree": 0}, "on_each_pair's_order": {"agree": 15, "disagree": 0}, "mean_difference": 0.0117, "mean_absolute_difference_as_percent_of_the_mean_size": 5.4, "mean_absolute_difference_in_changes_between_members_as_percent_of_their_mean_size": 6.9}}}, {"quantity": "formation energy from the elements at 0 K, with the Fermi level in mid-gap, in eV", "methods_and_checks": ["The guest comes from its element at 0 K, and any atom that it replaces returns to its own, so no compound limits their chemical potentials. The Fermi level is in the middle of HSE06's gap, and each method has its own lowest charge there. The elements have r²SCAN's structures and magnetic orders in each method, but for weak moments and moves worth under 0.05 eV, and any change that r²SCAN found in a larger supercell is added in each. Unless it's noted otherwise, the r²SCAN and rev-vdW-DF2 values are VASP's, shifted by our DFT code's difference from it on single points in r²SCAN. The HSE06 value comes from the same code and supercells as its levels, with no dispersion forces. The rev-vdW-DF2 value comes from single points in VASP on r²SCAN's structures and spins, at each charge within 0.5 eV of the lowest in r²SCAN. HSE06's and rev-vdW-DF2's formation energies haven't been checked against measurements."], "members": [{"member": "H", "r²SCAN": 3.58, "HSE06": 3.56, "rev-vdW-DF2": 3.06}, {"member": "B", "note": "It has no larger supercell.", "r²SCAN": 2.91, "HSE06": 3.02, "rev-vdW-DF2": 2.45}, {"member": "C", "r²SCAN": 2.25, "HSE06": 2.34, "rev-vdW-DF2": 1.9}, {"member": "N", "r²SCAN": 0.82, "HSE06": 0.98, "rev-vdW-DF2": 0.48}, {"member": "O", "HSE06": -0.7}, {"member": "F", "r²SCAN": -1.02, "HSE06": -0.88, "rev-vdW-DF2": -1.3}, {"member": "Si", "note": "It has no larger supercell.", "r²SCAN": 1.76, "HSE06": 1.81, "rev-vdW-DF2": 1.54}, {"member": "S", "r²SCAN": -0.21, "HSE06": -0.2, "rev-vdW-DF2": -0.22}, {"member": "Cl", "HSE06": 1.19}, {"member": "Ge", "r²SCAN": 1.62, "HSE06": 1.7, "rev-vdW-DF2": 1.45}, {"member": "As", "r²SCAN": 0.22, "HSE06": 0.23, "rev-vdW-DF2": 0.26}, {"member": "Se", "r²SCAN": 0.0, "HSE06": -0.03, "rev-vdW-DF2": 0.1}, {"member": "Br", "r²SCAN": 1.61, "HSE06": 1.57, "rev-vdW-DF2": 1.63}, {"member": "Sn", "r²SCAN": 2.57, "HSE06": 2.62, "rev-vdW-DF2": 2.33}, {"member": "Sb", "r²SCAN": 1.21, "HSE06": 1.2, "rev-vdW-DF2": 1.27}, {"member": "Te", "r²SCAN": 0.88, "HSE06": 0.81, "rev-vdW-DF2": 0.98}, {"member": "I", "r²SCAN": 2.38, "HSE06": 2.31, "rev-vdW-DF2": 2.35}, {"member": "Bi", "r²SCAN": 1.99, "HSE06": 1.95, "rev-vdW-DF2": 1.96}], "agreement": {"margin": 0.1, "all methods": {"on_each_member's_sign": {"agree": 15, "disagree": 0, "too_close_to_tell": 1}, "on_each_pair's_order": {"agree": 112, "disagree": 2, "too_close_to_tell": 6}}, "r²SCAN against HSE06": {"on_each_member's_sign": {"agree": 15, "disagree": 0, "too_close_to_tell": 1}, "on_each_pair's_order": {"agree": 117, "disagree": 0, "too_close_to_tell": 3}, "mean_difference": -0.0263, "mean_absolute_difference_as_percent_of_the_mean_size": 3.9, "mean_absolute_difference_in_changes_between_members_as_percent_of_their_mean_size": 5.9}, "rev-vdW-DF2 against HSE06": {"on_each_member's_sign": {"agree": 15, "disagree": 0, "too_close_to_tell": 1}, "on_each_pair's_order": {"agree": 112, "disagree": 2, "too_close_to_tell": 6}, "mean_difference": -0.172, "mean_absolute_difference_as_percent_of_the_mean_size": 15.0, "mean_absolute_difference_in_changes_between_members_as_percent_of_their_mean_size": 20.7}}}, {"quantity": "its charge with the Fermi level in mid-gap", "methods_and_checks": ["Each member is one guest atom in a supercell at one k-point, corrected for the cell's size, and usually by a larger cell in r²SCAN, which in narrow gaps has four. With VASP its structures were searched for in PBEsol and relaxed in r²SCAN, with rVV10 where that is named. The hybrids HSE06 and DD-RSH-CAM, in our DFT code, start mainly from those and from each other's, and r²SCAN's levels are set against HSE06's band edges, so the three aren't independent. Spin–orbit coupling is left out. Where an element has several sites, members may be on different ones. A value that isn't settled is left out, and the members' own records have further doubts. On 104 measured levels r²SCAN was 14% of the gap off on average, which passed our mark. It missed on 3d metals on a site and in Ge. On 105 measured levels HSE06 was 13% of the gap off on average, which passed our mark. It missed on 3d metals on a site, on interstitials and in Ge. On 98 measured levels DD-RSH-CAM was 16% of the gap off on average, which passed our mark. It missed on 3d metals on a site, on interstitials, in Ge, on single acceptors, on interstitial hydrogen and on 3d metals. The tests of the method as it's run here weren't blind: the calculation, and our rules for which values count, were refined after results on those cases had been seen, though nothing was fitted to them. In earlier blind tests against measurement, all three passed our mark on hydrogen and missed it on single donors, and r²SCAN passed it on 3d metals and missed it on single acceptors. In the tallies, a charge of 0 or two equal charges count as too close to tell."], "members": [{"member": "H", "r²SCAN": 0.0, "HSE06": 0.0, "DD-RSH-CAM": 0.0}, {"member": "B", "note": "It has no larger supercell.", "r²SCAN": -2.0, "HSE06": -2.0, "DD-RSH-CAM": -2.0}, {"member": "C", "r²SCAN": -1.0, "HSE06": -1.0, "DD-RSH-CAM": -1.0}, {"member": "N", "r²SCAN": 0.0, "HSE06": 0.0, "DD-RSH-CAM": 0.0}, {"member": "O", "HSE06": 1.0, "DD-RSH-CAM": 1.0}, {"member": "F", "r²SCAN": 0.0, "HSE06": 0.0, "DD-RSH-CAM": 0.0}, {"member": "Si", "note": "It has no larger supercell.", "r²SCAN": -1.0, "HSE06": -1.0, "DD-RSH-CAM": -1.0}, {"member": "S", "r²SCAN": 1.0, "HSE06": 1.0, "DD-RSH-CAM": 1.0}, {"member": "Cl", "HSE06": 2.0}, {"member": "Ge", "r²SCAN": -1.0, "HSE06": -1.0, "DD-RSH-CAM": -1.0}, {"member": "As", "r²SCAN": 0.0, "HSE06": 0.0, "DD-RSH-CAM": 0.0}, {"member": "Se", "r²SCAN": 1.0, "HSE06": 1.0, "DD-RSH-CAM": 1.0}, {"member": "Br", "r²SCAN": 2.0, "HSE06": 2.0}, {"member": "Sn", "r²SCAN": -1.0, "HSE06": -1.0, "DD-RSH-CAM": -1.0}, {"member": "Sb", "r²SCAN": 0.0, "HSE06": 0.0, "DD-RSH-CAM": 0.0}, {"member": "Te", "r²SCAN": 1.0, "HSE06": 1.0, "DD-RSH-CAM": 1.0}, {"member": "I", "r²SCAN": 2.0, "HSE06": 2.0}, {"member": "Bi", "r²SCAN": 0.0, "HSE06": 0.0, "DD-RSH-CAM": 0.0}], "agreement": {"all methods": {"on_each_member's_sign": {"agree": 11, "disagree": 0, "too_close_to_tell": 6}, "on_each_pair's_order": {"agree": 106, "disagree": 0, "too_close_to_tell": 28}}, "r²SCAN against HSE06": {"on_each_member's_sign": {"agree": 10, "disagree": 0, "too_close_to_tell": 6}, "on_each_pair's_order": {"agree": 95, "disagree": 0, "too_close_to_tell": 25}, "mean_difference": 0.0, "mean_absolute_difference_as_percent_of_the_mean_size": 0.0, "mean_absolute_difference_in_changes_between_members_as_percent_of_their_mean_size": 0.0}, "DD-RSH-CAM against HSE06": {"on_each_member's_sign": {"agree": 9, "disagree": 0, "too_close_to_tell": 6}, "on_each_pair's_order": {"agree": 78, "disagree": 0, "too_close_to_tell": 27}, "mean_difference": 0.0, "mean_absolute_difference_as_percent_of_the_mean_size": 0.0, "mean_absolute_difference_in_changes_between_members_as_percent_of_their_mean_size": 0.0}}}, {"quantity": "the distance from the guest to its nearest atom at that charge, in Å", "methods_and_checks": ["It is VASP's, in the first supercell, after a search in PBEsol, and wasn't checked against measurement. Each functional relaxes from the last one's structure, and stops once it's predicted to gain under 8 meV more (16 in r²SCAN, after its first step), so distances may be a few hundredths of an Å off its own minimum, or still the last one's."], "members": [{"member": "H", "r²SCAN": 1.8}, {"member": "B", "note": "It has no larger supercell.", "r²SCAN": 2.06}, {"member": "C", "r²SCAN": 2.0}, {"member": "N", "r²SCAN": 1.96}, {"member": "F", "r²SCAN": 1.8}, {"member": "Si", "note": "It has no larger supercell.", "r²SCAN": 2.35}, {"member": "S", "r²SCAN": 2.38}, {"member": "Ge", "r²SCAN": 2.37}, {"member": "As", "r²SCAN": 2.42}, {"member": "Se", "r²SCAN": 2.48}, {"member": "Br", "r²SCAN": 2.59}, {"member": "Sn", "r²SCAN": 2.5}, {"member": "Sb", "r²SCAN": 2.55}, {"member": "Te", "r²SCAN": 2.63}, {"member": "I", "r²SCAN": 2.72}, {"member": "Bi", "r²SCAN": 2.6}]}]}